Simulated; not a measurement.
{"material": "Fm-3m Ba₂MgWO₆(111) on P-3m1 SnSe₂(0001)", "family": "junctions of semiconductors and insulators", "design": {"substrate": "SnSe2", "film": "Ba2MgWO6", "fit": 1}, "method": "One abrupt interface between two stoichiometric slabs in vacuum, at 0 K, with the film strained to the substrate. Indices are on the axes of each space group's standard setting. Each crystal was relaxed beforehand in r²SCAN+rVV10 in VASP. The learned potential PET-MAD ranked its faces and endings, and with D3 chose the arrangement, and but for magnetic metals and some other magnets set the film's thinning and inner displacements and each slab's far face, which DFT holds as they are. r²SCAN+rVV10 in our DFT code (PAW, 480 eV, dipole correction) relaxed up to 6 Å on each side of the interface, and the same atoms of each slab alone, for up to three pairs of endings. The values are those of the pair with the highest work of separation less the cost of its two cuts, which is the potential's less what the bare slabs gain in DFT. Band edges are those of the unstrained bulk crystals in HSE06, plus any spin–orbit shift from r²SCAN in VASP, lined up by the atoms' potentials in each slab's middle, and followed to the interface along any field there.", "check_against_measurements": {"summary": "The valence offsets were compared with published measurements on 103 pairs, whatever face was measured, and the conduction offsets on 40, many of them derived from measured gaps. They were 0.91 and 0.93 eV off (root mean square). Half of the valence offsets were within 0.38 eV, but 19 missed by over 1 eV, and the worst by 3.9 eV. Sorted afterwards, those with a face that is said to be made neutral by a partly filled plane, or with a warning of a field, did no better than predicting no change, and those with a gap of over 6 eV were about 1.2 eV off. The work and the dipole are unchecked. About a fifth of the library was added after this comparison: most of its magnets, ordered alloys and semimetals, every crystal of over 24 atoms, and those with Pr, Nd or a noble gas.", "properties": {"valence offset": {"bar": "missed, with a mean error in a change of 0.92 eV, against a bar of 0.35 and 1.76 for predicting no change", "least_change_taken_as_resolved": "0.95 eV"}, "conduction offset": {"bar": "missed, with a mean error in a change of 0.70 eV, against a bar of 0.35 and 1.42 for predicting no change", "least_change_taken_as_resolved": "0.95 eV"}}}, "known_limit": "Our DFT code often warns that a k-mesh, which is shifted off Γ, lacks the crystal's symmetry. For 107 bulk crystals with that warning, the HSE06 gaps were within 0.1 eV of VASP's. Its effect on the slabs is untested.", "warnings": ["Nothing tests how far the two crystals would react in time, or whether this interface could be grown. Other faces, endings or oxygen contents can give very different values."], "caution": "Some of these results are doubtful; see the notes after them.", "substrate": {"formula": "SnSe2", "space_group": "P-3m1", "lattice_lengths_A": [3.835, 3.835, 6.22], "face": "(0001)", "cells_in_the_ending": 1, "outer_planes_before_relaxing": "Se, Sn at 1.6 Å", "on_the_relaxed_bare_face": "each element's outermost atom lies at a depth of 0.0 Å for Se and 1.6 Å for Sn", "hse06_gap_eV": 1.27, "r2scan_rvv10_gap_without_spin_orbit_coupling_eV": 0.89, "spin_orbit_coupling_included": true, "bare_ionisation_energy_eV": 6.46, "bare_electron_affinity_eV": 5.19}, "film": {"formula": "Ba2MgWO6", "space_group": "Fm-3m", "lattice_lengths_A": [8.076, 8.076, 8.076], "face": "(111)", "cells_in_the_ending": 2, "outer_planes_before_relaxing": "Mg, Ba₂O₆ at 1.2 Å, W₂ at 2.3 Å", "on_the_relaxed_bare_face": "each element's outermost atom lies at a depth of 0.0 Å for Mg, 0.6 Å for O, 0.7 Å for Ba and 1.7 Å for W", "note": "The lattice lengths are the unstrained crystal's, and the bare levels the strained film's.", "hse06_gap_eV": 4.29, "r2scan_rvv10_gap_without_spin_orbit_coupling_eV": 3.31, "spin_orbit_coupling_included": true, "bare_ionisation_energy_eV": 5.09, "bare_electron_affinity_eV": 0.8}, "fit": "4 cells of Ba₂MgWO₆(111) on 9 of SnSe₂(0001), with [01-1] along [11-20], in 114.6 Å² and 268 atoms; the film is strained by +0.7% and +0.7% in the plane and −0.2% along its normal", "values": {"valence_offset_eV": 0.25, "conduction_offset_eV": 3.27, "work_of_separation_J_per_m2": 0.44, "shortest_distance_across_A": 2.73, "interface_dipole_eV": -1.11, "alignment": "staggered (type II), with the lower conduction edge in SnSe₂ and the higher valence edge in Ba₂MgWO₆"}, "standard_errors": {}, "definitions": {"valence_offset_eV": "The film's valence edge less the substrate's.", "conduction_offset_eV": "The film's conduction edge less the substrate's.", "work_of_separation_J_per_m2": "The energy to part the interface into two relaxed slabs, with the film still strained.", "shortest_distance_across_A": "The shortest distance between an atom of the substrate and one of the film.", "interface_dipole_eV": "How far joining raises the film's levels against the substrate's, from where a common vacuum level puts them."}, "search": ["the learned potential PET-MAD, with D3's dispersion, relaxed 32 placings, and has a work of separation of 0.67 J/m² for this one", "SnSe₂ ends, before relaxing and in one cell of its face, in Se, Sn at 1.6 Å", "Ba₂MgWO₆(111) is made neutral by a partly filled outer plane, and ends, before relaxing and in 2 cells of its face, in Mg, Ba₂O₆ at 1.2 Å, W₂ at 2.3 Å"], "other_endings": [], "bonding": "shortest distance across 2.73 Å (Mg–Se, the film's atom first); contacts within 1.17 times their covalent radii and 0.7 Å of both atoms' shortest: Mg–Se 1.7 per nm² at 2.73–2.80 Å, Ba–Se 4.4 per nm² at 3.44–3.87 Å", "structure": {"cell_A": [[11.504, 0.0, 0.0], [-5.752, 9.962, 0.0], [0.0, 0.0, 56.0]], "symbols": "Se Sn Se Se Sn Se Se Sn Se Se Sn Se Se Sn Se Se Sn Se Se Sn Se Se Sn Se Se Sn Se Se Sn Se Se Sn Se Se Sn Se Se Sn Se Se Sn Se Se Sn Se Se Sn Se Se Sn Se Se Sn Se Se Sn Se Se Sn Se Se Sn Se Se Sn Se Se Sn Se Se Sn Se Se Sn Se Se Sn Se Se Sn Se Se Sn Se Se Sn Se Se Sn Se Se Sn Se Se Sn Se Se Sn Se Se Sn Se Se Sn Se Se Sn Se Mg Ba Ba O O O O O O W W O O O O O O Ba Ba Mg Mg Ba Ba O O O O O O W W O O O O O O Ba Ba Mg Mg Ba Ba O O O O O O W W O O O O O O Ba Ba Mg Mg Ba Ba O O O O O O W W O O O O O O Ba Ba Mg Mg Ba Ba O O O O O O W W O O O O O O Ba Ba Mg Mg Ba Ba O O O O O O W W O O O O O O Ba Ba Mg Mg Ba Ba O O O O O O W W O O O O O O Ba Ba Mg Mg Ba Ba O O O O O O W W O O O O O O Ba Ba Mg", "substrate_atoms": 108, "positions_from_the_learned_potential_A": [[1.92, 1.11, 7.12], [0.01, 0.0, 8.69], [0.0, 2.22, 10.26], [1.92, 1.11, 13.3], [0.0, 0.0, 14.87], [0.0, 2.21, 16.45], [1.92, 1.11, 19.52], [0.0, 0.0, 21.09], [0.0, 2.21, 22.67], [1.94, 1.12, 25.81], [11.46, 0.06, 27.33], [0.01, 2.24, 28.94], [0.01, 4.43, 7.12], [-1.91, 3.32, 8.69], [-1.91, 5.54, 10.26], [0.0, 4.43, 13.3], [-1.92, 3.32, 14.87], [-1.92, 5.53, 16.45], [0.0, 4.43, 19.52], [-1.92, 3.32, 21.09], [-1.92, 5.53, 22.67], [0.01, 4.43, 25.7], [-1.86, 3.33, 27.28], [-1.9, 5.59, 28.81], [-1.91, 7.75, 7.12], [-3.83, 6.64, 8.69], [-3.83, 8.86, 10.26], [-1.92, 7.75, 13.3], [-3.83, 6.64, 14.87], [-3.83, 8.86, 16.45], [-1.92, 7.75, 19.52], [-3.83, 6.64, 21.09], [-3.83, 8.86, 22.67], [-1.87, 7.77, 25.64], [-3.8, 6.66, 27.14], [-3.76, 8.84, 28.82], [5.76, 1.11, 7.12], [3.84, 0.0, 8.69], [3.84, 2.22, 10.26], [5.75, 1.11, 13.3], [3.83, -0.0, 14.87], [3.83, 2.21, 16.45], [5.75, 1.11, 19.52], [3.83, -0.0, 21.09], [3.83, 2.21, 22.67], [5.79, 1.1, 25.64], [-1.82, 9.94, 27.23], [3.91, 2.22, 28.82], [3.84, 4.43, 7.12], [1.93, 3.32, 8.69], [1.92, 5.54, 10.26], [3.83, 4.43, 13.3], [1.92, 3.32, 14.87], [1.92, 5.53, 16.45], [3.83, 4.43, 19.52], [1.92, 3.32, 21.09], [1.92, 5.53, 22.67], [3.8, 4.44, 25.7], [1.88, 3.37, 27.33], [1.94, 5.57, 28.88], [1.92, 7.75, 7.12], [0.01, 6.64, 8.69], [0.0, 8.86, 10.26], [1.92, 7.75, 13.3], [0.0, 6.64, 14.87], [0.0, 8.86, 16.45], [1.92, 7.75, 19.52], [0.0, 6.64, 21.09], [0.0, 8.86, 22.67], [1.96, 7.76, 25.66], [0.05, 6.66, 27.24], [0.04, 8.86, 28.84], [9.59, 1.11, 7.12], [7.68, 0.0, 8.69], [7.67, 2.22, 10.26], [9.59, 1.11, 13.3], [7.67, -0.0, 14.87], [7.67, 2.21, 16.45], [9.59, 1.11, 19.52], [7.67, -0.0, 21.09], [7.67, 2.21, 22.67], [9.61, 1.15, 25.71], [1.95, 9.95, 27.24], [7.65, 2.23, 28.8], [7.68, 4.43, 7.12], [5.76, 3.32, 8.69], [5.76, 5.54, 10.26], [7.67, 4.43, 13.3], [5.75, 3.32, 14.87], [5.75, 5.53, 16.45], [7.67, 4.43, 19.52], [5.75, 3.32, 21.09], [5.75, 5.53, 22.67], [7.73, 4.43, 25.66], [5.77, 3.33, 27.12], [5.81, 5.52, 28.75], [5.76, 7.75, 7.12], [3.84, 6.64, 8.69], [3.84, 8.86, 10.26], [5.75, 7.75, 13.3], [3.83, 6.64, 14.87], [3.83, 8.86, 16.45], [5.75, 7.75, 19.52], [3.83, 6.64, 21.09], [3.83, 8.86, 22.67], [5.76, 7.82, 25.71], [3.85, 6.67, 27.25], [3.84, 8.88, 28.88], [2.52, 0.95, 48.88], [-0.49, 2.69, 48.23], [-3.09, 7.52, 48.12], [-0.39, 7.71, 48.12], [-1.87, 5.05, 48.11], [4.05, 0.11, 48.27], [5.34, 7.7, 48.32], [1.02, 0.02, 48.32], [9.83, 0.12, 48.18], [8.3, 4.26, 47.12], [5.36, 9.28, 47.17], [-3.25, 5.88, 45.97], [-1.78, 8.51, 45.97], [1.01, 8.44, 45.96], [-0.29, 0.88, 46.03], [4.03, 8.46, 46.04], [-4.73, 8.43, 46.05], [2.54, 0.95, 45.81], [-0.36, 5.95, 45.98], [-0.36, 2.62, 44.77], [-3.23, 7.6, 44.78], [8.27, 4.28, 43.6], [5.4, 9.26, 43.6], [-3.28, 9.34, 43.55], [6.79, 6.69, 43.55], [1.18, 1.79, 43.55], [-0.41, 4.36, 43.55], [1.04, 6.69, 43.55], [-1.7, 6.77, 43.55], [2.52, 0.96, 42.44], [-0.36, 5.94, 42.44], [5.44, 7.52, 41.32], [1.13, 0.21, 41.33], [3.86, 0.13, 41.32], [-0.31, 7.52, 41.32], [-1.75, 5.19, 41.33], [0.99, 5.11, 41.32], [-0.36, 2.62, 41.28], [-3.23, 7.6, 41.28], [-0.36, 9.26, 40.11], [5.4, 9.26, 40.11], [2.52, 0.96, 38.95], [-0.36, 5.94, 38.95], [-0.41, 1.04, 38.9], [3.91, 8.35, 38.9], [1.18, 8.43, 38.9], [-3.28, 6.02, 38.9], [-1.84, 8.35, 38.9], [-4.57, 8.43, 38.9], [-0.36, 2.62, 37.79], [-3.23, 7.6, 37.79], [-0.31, 4.2, 36.67], [1.13, 6.85, 36.67], [0.99, 1.79, 36.67], [-3.19, 9.18, 36.67], [6.88, 6.85, 36.67], [-1.89, 6.77, 36.67], [-0.36, 9.26, 36.63], [5.4, 9.26, 36.63], [2.52, 0.96, 35.41], [-0.36, 5.94, 35.4], [-0.36, 2.62, 34.19], [-3.24, 7.6, 34.34], [-0.41, 7.68, 34.24], [-1.87, 5.08, 34.22], [4.01, 0.12, 34.22], [5.4, 7.67, 34.32], [1.05, 0.07, 34.3], [9.78, 0.12, 34.29], [-0.35, 9.25, 33.06], [5.39, 9.26, 33.13], [-3.26, 5.89, 32.0], [-1.76, 8.48, 31.98], [0.96, 8.46, 32.07], [-0.32, 0.83, 32.1], [4.05, 8.47, 32.15], [-4.72, 8.41, 32.08], [2.38, 1.03, 32.05], [-0.21, 5.87, 31.95], [-3.24, 7.61, 31.18], [5.39, 5.93, 48.88], [2.38, 7.68, 48.23], [5.54, 2.54, 48.12], [8.24, 2.73, 48.12], [6.76, 0.07, 48.11], [6.92, 5.09, 48.27], [2.47, 2.72, 48.32], [3.9, 5.0, 48.32], [1.2, 5.1, 48.18], [-0.32, 9.24, 47.12], [2.48, 4.3, 47.17], [5.37, 0.9, 45.97], [6.85, 3.53, 45.97], [-1.87, 3.46, 45.96], [2.59, 5.86, 46.03], [1.15, 3.48, 46.04], [3.89, 3.45, 46.05], [5.42, 5.93, 45.81], [8.26, 0.96, 45.98], [2.52, 7.6, 44.77], [5.4, 2.62, 44.78], [-0.36, 9.26, 43.6], [2.52, 4.28, 43.6], [5.35, 4.36, 43.55], [3.91, 1.71, 43.55], [4.05, 6.77, 43.55], [2.47, 9.34, 43.55], [9.66, 1.71, 43.55], [6.93, 1.79, 43.55], [5.4, 5.94, 42.44], [8.27, 0.96, 42.44], [2.56, 2.54, 41.32], [4.01, 5.19, 41.33], [6.74, 5.11, 41.32], [8.31, 2.54, 41.32], [6.88, 0.21, 41.33], [9.61, 0.13, 41.32], [2.52, 7.6, 41.28], [5.4, 2.62, 41.28], [8.27, 4.28, 40.11], [2.52, 4.28, 40.11], [5.4, 5.94, 38.95], [8.27, 0.96, 38.95], [2.47, 6.02, 38.9], [1.04, 3.37, 38.9], [-1.7, 3.45, 38.9], [5.35, 1.04, 38.9], [6.79, 3.37, 38.9], [4.05, 3.45, 38.9], [2.52, 7.6, 37.79], [5.4, 2.62, 37.79], [2.56, 9.18, 36.67], [9.76, 1.87, 36.67], [3.86, 6.77, 36.67], [5.44, 4.2, 36.67], [4.01, 1.87, 36.67], [6.74, 1.79, 36.67], [8.27, 4.28, 36.63], [2.52, 4.28, 36.63], [5.4, 5.94, 35.43], [8.27, 0.96, 35.41], [2.52, 7.6, 34.21], [5.39, 2.62, 34.33], [8.22, 2.7, 34.22], [6.76, 0.09, 34.23], [6.89, 5.09, 34.25], [2.52, 2.67, 34.29], [3.92, 5.04, 34.31], [1.14, 5.08, 34.28], [8.27, 4.27, 33.06], [2.51, 4.28, 33.12], [5.42, 0.89, 31.98], [6.84, 3.52, 32.0], [-1.93, 3.49, 32.04], [2.56, 5.83, 32.13], [1.19, 3.5, 32.1], [3.92, 3.46, 32.06], [5.27, 6.01, 32.11], [8.4, 0.86, 31.96], [5.39, 2.61, 31.16]], "relaxed_positions_A": [[1.92, 1.11, 7.12], [0.01, 0.0, 8.69], [0.0, 2.22, 10.26], [1.92, 1.11, 13.3], [0.0, 0.0, 14.87], [0.0, 2.21, 16.45], [1.92, 1.11, 19.52], [0.0, 0.0, 21.09], [0.0, 2.21, 22.67], [1.93, 1.12, 25.81], [11.46, 0.06, 27.35], [0.0, 2.24, 28.97], [0.01, 4.43, 7.12], [-1.91, 3.32, 8.69], [-1.91, 5.54, 10.26], [0.0, 4.43, 13.3], [-1.92, 3.32, 14.87], [-1.92, 5.53, 16.45], [0.0, 4.43, 19.52], [-1.92, 3.32, 21.09], [-1.92, 5.53, 22.67], [0.01, 4.44, 25.72], [-1.87, 3.33, 27.31], [-1.91, 5.59, 28.85], [-1.91, 7.75, 7.12], [-3.83, 6.64, 8.69], [-3.83, 8.86, 10.26], [-1.92, 7.75, 13.3], [-3.83, 6.64, 14.87], [-3.83, 8.86, 16.45], [-1.92, 7.75, 19.52], [-3.83, 6.64, 21.09], [-3.83, 8.86, 22.67], [-1.87, 7.77, 25.66], [-3.8, 6.67, 27.17], [-3.77, 8.85, 28.83], [5.76, 1.11, 7.12], [3.84, 0.0, 8.69], [3.84, 2.22, 10.26], [5.75, 1.11, 13.3], [3.83, 0.0, 14.87], [3.83, 2.21, 16.45], [5.75, 1.11, 19.52], [3.83, 0.0, 21.09], [3.83, 2.21, 22.67], [5.78, 1.09, 25.66], [-1.84, 9.94, 27.27], [3.9, 2.22, 28.84], [3.84, 4.43, 7.12], [1.93, 3.32, 8.69], [1.92, 5.54, 10.26], [3.83, 4.43, 13.3], [1.92, 3.32, 14.87], [1.92, 5.53, 16.45], [3.83, 4.43, 19.52], [1.92, 3.32, 21.09], [1.92, 5.53, 22.67], [3.79, 4.45, 25.72], [1.88, 3.36, 27.35], [1.94, 5.56, 28.92], [1.92, 7.75, 7.12], [0.01, 6.64, 8.69], [0.0, 8.86, 10.26], [1.92, 7.75, 13.3], [0.0, 6.64, 14.87], [0.0, 8.86, 16.45], [1.92, 7.75, 19.52], [0.0, 6.64, 21.09], [0.0, 8.86, 22.67], [1.94, 7.76, 25.7], [0.04, 6.67, 27.29], [0.03, 8.87, 28.9], [9.59, 1.11, 7.12], [7.68, 0.0, 8.69], [7.67, 2.22, 10.26], [9.59, 1.11, 13.3], [7.67, 0.0, 14.87], [7.67, 2.21, 16.45], [9.59, 1.11, 19.52], [7.67, 0.0, 21.09], [7.67, 2.21, 22.67], [9.59, 1.14, 25.73], [1.94, 9.95, 27.3], [7.64, 2.24, 28.83], [7.68, 4.43, 7.12], [5.76, 3.32, 8.69], [5.76, 5.54, 10.26], [7.67, 4.43, 13.3], [5.75, 3.32, 14.87], [5.75, 5.53, 16.45], [7.67, 4.43, 19.52], [5.75, 3.32, 21.09], [5.75, 5.53, 22.67], [7.72, 4.43, 25.67], [5.77, 3.33, 27.15], [5.81, 5.52, 28.78], [5.76, 7.75, 7.12], [3.84, 6.64, 8.69], [3.84, 8.86, 10.26], [5.75, 7.75, 13.3], [3.83, 6.64, 14.87], [3.83, 8.86, 16.45], [5.75, 7.75, 19.52], [3.83, 6.64, 21.09], [3.83, 8.86, 22.67], [5.74, 7.82, 25.73], [3.84, 6.67, 27.3], [3.85, 8.87, 28.92], [2.51, 0.95, 48.88], [-0.5, 2.69, 48.23], [-3.1, 7.52, 48.12], [-0.4, 7.71, 48.12], [-1.88, 5.05, 48.12], [4.04, 0.11, 48.27], [5.33, 7.69, 48.32], [1.01, 0.02, 48.32], [9.82, 0.12, 48.18], [8.29, 4.26, 47.12], [5.35, 9.28, 47.17], [-3.26, 5.88, 45.97], [-1.79, 8.51, 45.97], [1.0, 8.44, 45.96], [-0.3, 0.88, 46.03], [4.02, 8.46, 46.04], [-4.74, 8.43, 46.05], [2.53, 0.95, 45.81], [-0.37, 5.94, 45.99], [-0.37, 2.62, 44.77], [-3.24, 7.6, 44.78], [8.26, 4.28, 43.6], [5.39, 9.26, 43.6], [-3.29, 9.34, 43.55], [6.78, 6.69, 43.55], [1.17, 1.79, 43.56], [-0.41, 4.36, 43.55], [1.03, 6.69, 43.55], [-1.71, 6.77, 43.56], [2.51, 0.96, 42.44], [-0.37, 5.94, 42.44], [5.43, 7.52, 41.33], [1.12, 0.21, 41.33], [3.85, 0.13, 41.33], [-0.32, 7.52, 41.33], [-1.76, 5.19, 41.33], [0.98, 5.11, 41.33], [-0.37, 2.62, 41.28], [-3.24, 7.6, 41.28], [-0.36, 9.26, 40.12], [5.39, 9.26, 40.12], [2.51, 0.96, 38.95], [-0.36, 5.94, 38.95], [-0.41, 1.04, 38.9], [3.9, 8.35, 38.9], [1.17, 8.43, 38.9], [-3.29, 6.02, 38.9], [-1.85, 8.35, 38.9], [-4.58, 8.43, 38.9], [-0.37, 2.62, 37.79], [-3.24, 7.6, 37.79], [-0.32, 4.2, 36.68], [1.12, 6.85, 36.68], [0.98, 1.79, 36.67], [-3.2, 9.18, 36.68], [6.87, 6.85, 36.68], [-1.9, 6.77, 36.67], [-0.37, 9.26, 36.63], [5.39, 9.26, 36.63], [2.51, 0.96, 35.45], [-0.36, 5.93, 35.45], [-0.36, 2.62, 34.24], [-3.25, 7.6, 34.37], [-0.4, 7.68, 34.2], [-1.87, 5.08, 34.19], [4.01, 0.11, 34.19], [5.4, 7.67, 34.3], [1.04, 0.07, 34.27], [9.77, 0.11, 34.27], [-0.34, 9.25, 33.06], [5.37, 9.27, 33.1], [-3.27, 5.88, 31.98], [-1.75, 8.48, 31.95], [0.96, 8.47, 32.04], [-0.33, 0.83, 32.08], [4.04, 8.46, 32.13], [-4.73, 8.43, 32.05], [2.41, 1.01, 32.08], [-0.25, 5.89, 32.01], [-3.25, 7.61, 31.21], [5.39, 5.93, 48.88], [2.37, 7.67, 48.23], [5.53, 2.54, 48.12], [8.23, 2.73, 48.12], [6.75, 0.07, 48.12], [6.92, 5.09, 48.27], [2.46, 2.71, 48.32], [3.89, 5.0, 48.32], [1.19, 5.1, 48.18], [-0.33, 9.24, 47.12], [2.47, 4.3, 47.17], [5.37, 0.9, 45.97], [6.84, 3.53, 45.97], [-1.87, 3.46, 45.96], [2.58, 5.86, 46.03], [1.14, 3.48, 46.04], [3.88, 3.45, 46.05], [5.41, 5.93, 45.81], [8.25, 0.96, 45.99], [2.51, 7.6, 44.77], [5.39, 2.62, 44.78], [-0.36, 9.26, 43.6], [2.51, 4.28, 43.6], [5.34, 4.36, 43.55], [3.9, 1.7, 43.55], [4.05, 6.77, 43.56], [2.46, 9.34, 43.55], [9.66, 1.7, 43.55], [6.92, 1.79, 43.56], [5.39, 5.94, 42.44], [8.26, 0.96, 42.44], [2.55, 2.54, 41.33], [4.0, 5.19, 41.33], [6.73, 5.11, 41.33], [8.31, 2.54, 41.33], [6.87, 0.21, 41.33], [9.61, 0.13, 41.33], [2.51, 7.6, 41.28], [5.39, 2.62, 41.28], [8.26, 4.28, 40.12], [2.51, 4.28, 40.12], [5.39, 5.94, 38.95], [8.26, 0.96, 38.95], [2.46, 6.02, 38.9], [1.03, 3.36, 38.9], [-1.71, 3.45, 38.9], [5.34, 1.04, 38.9], [6.78, 3.36, 38.9], [4.05, 3.45, 38.9], [2.51, 7.6, 37.79], [5.39, 2.62, 37.79], [2.55, 9.18, 36.68], [9.75, 1.87, 36.68], [3.85, 6.77, 36.67], [5.43, 4.2, 36.68], [4.0, 1.87, 36.68], [6.73, 1.79, 36.67], [8.26, 4.28, 36.63], [2.51, 4.28, 36.63], [5.39, 5.93, 35.46], [8.27, 0.96, 35.45], [2.51, 7.6, 34.25], [5.38, 2.62, 34.37], [8.23, 2.69, 34.19], [6.75, 0.1, 34.2], [6.89, 5.09, 34.23], [2.52, 2.67, 34.26], [3.91, 5.03, 34.29], [1.13, 5.07, 34.26], [8.28, 4.26, 33.05], [2.49, 4.29, 33.09], [5.4, 0.89, 31.95], [6.85, 3.52, 31.98], [-1.93, 3.5, 32.01], [2.56, 5.84, 32.12], [1.18, 3.49, 32.07], [3.91, 3.47, 32.03], [5.28, 6.0, 32.14], [8.37, 0.88, 32.01], [5.38, 2.62, 31.19]], "largest_force_eV_per_A": 0.049}, "notes_on_the_results": {"warnings": ["The slab of Ba₂MgWO₆ carries a field, by which its levels are put 0.13 eV higher at the interface than in its middle. The values are less sure for that.", "Ba₂MgWO₆'s bare levels, and so the dipole, are those of its partly filled plane, and may be far from a real surface's. So may the line-up, where the crystals hardly bond."]}, "run_times": ["structure search with the learned potential PET-MAD and D3 (268 atoms): 683 s on 16 vCPUs (AMD EPYC).", "r²SCAN+rVV10 potentials and edges of a bulk crystal in our DFT code, 2 runs (3 to 10 atoms): 5 to 14 s each on 16 vCPUs (AMD EPYC, Intel Xeon).", "HSE06 band edges of a bulk crystal in our DFT code, 2 runs (3 to 10 atoms): 6 to 14 s each on 16 vCPUs (AMD EPYC).", "r²SCAN+rVV10 relaxation of a slab in our DFT code, 3 runs (108 to 268 atoms): 73 to 2,560 s each on 16 vCPUs (AMD EPYC, Intel Xeon).", "r²SCAN+rVV10 single point of a slab in our DFT code, 3 runs (108 to 268 atoms): 61 to 670 s each on 16 vCPUs (AMD EPYC, Intel Xeon)."]}